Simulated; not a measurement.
{"series": "Adsorption of HCl on the Cl-ended (100) faces of Si and Ge, beyond DFT", "what_changes": "the share of Ge", "about": "These values are gathered from the members' own records, and the series may have further members that aren't given here. A pair of members is compared in the methods that have both. The methods disagree on it if two put it in opposite orders, each by more than any stated margin, and it's otherwise too close to tell if one is within that margin. Signs are counted likewise. A percentage is null where the mean size is within the margin. Agreement between methods doesn't show that they're right.", "quantities": [{"quantity": "adsorption energy, in eV", "methods_and_checks": ["Plane-wave PAW DFT, with one adsorbate in a periodic slab's cell. A learned potential proposed the poses, r²SCAN+rVV10 relaxed the best, and the other functionals took its lowest structure, which they relaxed again on metals and left as it was elsewhere, so another form may be lower in them. Each value is for the lowest structure found in which the adsorbate stays whole, counted from the clean slab and the free adsorbate, and is negative for binding. A member that reacted in every start, or in effect in its lowest structure, is missing. Reactions weren't searched for and no barrier was calculated, so a member with no remark on a lower product may be only metastable too. Members can also differ in their cell, as each one's coverage shows, and unlike surfaces in their slab's thickness and in how fully they're ended. The methods beyond DFT are single points on r²SCAN+rVV10's structures. The RPA takes the whole slab and PBEsol's orbitals, and rSE adds renormalised single excitations. A CCSD(T)-corrected value is RPA+rSE's on the slab, or failing that r²SCAN+rVV10's, plus CCSD(T)'s difference from it on a capped cluster."], "members": [{"member": "Si(100)-(2×1), with one Cl on each dimer atom", "note": "0.8 per nm²; no bond to the surface; in r²SCAN+rVV10 its class is unchecked against measurements; in CCSD(T) its class is unchecked against measurements", "CCSD(T)-corrected": -0.16, "RPA+rSE": -0.16, "RPA": -0.11, "r²SCAN+rVV10": -0.16, "rev-vdW-DF2": -0.13, "RPBE-D3": -0.14, "HSE06-D3": -0.16, "ωB97M-V": -0.16}, {"member": "Si₀.₅Ge₀.₅(100)-(2×1), with one Cl on each dimer atom", "note": "0.8 per nm²; hydrogen-bonded; in r²SCAN+rVV10 its class is unchecked against measurements; in RPA+rSE its class is unchecked against measurements", "RPA+rSE": -0.16, "RPA": -0.12, "r²SCAN+rVV10": -0.17, "rev-vdW-DF2": -0.14, "RPBE-D3": -0.15, "HSE06-D3": -0.17, "ωB97M-V": -0.16}, {"member": "Ge(100)-(2×1), with one Cl on each dimer atom", "note": "0.8 per nm²; no bond to the surface; in r²SCAN+rVV10 its class is unchecked against measurements; in RPA+rSE its class is unchecked against measurements", "RPA+rSE": -0.16, "RPA": -0.12, "r²SCAN+rVV10": -0.16, "rev-vdW-DF2": -0.14, "RPBE-D3": -0.14, "HSE06-D3": -0.16, "ωB97M-V": -0.15}], "agreement": {"margin": 0.05, "all methods": {"on_each_member's_sign": {"agree": 3, "disagree": 0}, "on_each_pair's_order": {"agree": 0, "disagree": 0, "too_close_to_tell": 3}}, "RPA against RPA+rSE": {"on_each_member's_sign": {"agree": 3, "disagree": 0}, "on_each_pair's_order": {"agree": 0, "disagree": 0, "too_close_to_tell": 3}, "mean_difference": 0.0433, "mean_absolute_difference_as_percent_of_the_mean_size": 27.1, "mean_absolute_difference_in_changes_between_members_as_percent_of_their_mean_size": null}, "r²SCAN+rVV10 against RPA+rSE": {"on_each_member's_sign": {"agree": 3, "disagree": 0}, "on_each_pair's_order": {"agree": 0, "disagree": 0, "too_close_to_tell": 3}, "mean_difference": -0.00333, "mean_absolute_difference_as_percent_of_the_mean_size": 2.1, "mean_absolute_difference_in_changes_between_members_as_percent_of_their_mean_size": null}, "rev-vdW-DF2 against RPA+rSE": {"on_each_member's_sign": {"agree": 3, "disagree": 0}, "on_each_pair's_order": {"agree": 0, "disagree": 0, "too_close_to_tell": 3}, "mean_difference": 0.0233, "mean_absolute_difference_as_percent_of_the_mean_size": 14.6, "mean_absolute_difference_in_changes_between_members_as_percent_of_their_mean_size": null}, "RPBE-D3 against RPA+rSE": {"on_each_member's_sign": {"agree": 3, "disagree": 0}, "on_each_pair's_order": {"agree": 0, "disagree": 0, "too_close_to_tell": 3}, "mean_difference": 0.0167, "mean_absolute_difference_as_percent_of_the_mean_size": 10.4, "mean_absolute_difference_in_changes_between_members_as_percent_of_their_mean_size": null}, "HSE06-D3 against RPA+rSE": {"on_each_member's_sign": {"agree": 3, "disagree": 0}, "on_each_pair's_order": {"agree": 0, "disagree": 0, "too_close_to_tell": 3}, "mean_difference": -0.00333, "mean_absolute_difference_as_percent_of_the_mean_size": 2.1, "mean_absolute_difference_in_changes_between_members_as_percent_of_their_mean_size": null}, "ωB97M-V against RPA+rSE": {"on_each_member's_sign": {"agree": 3, "disagree": 0}, "on_each_pair's_order": {"agree": 0, "disagree": 0, "too_close_to_tell": 3}, "mean_difference": 0.00333, "mean_absolute_difference_as_percent_of_the_mean_size": 2.1, "mean_absolute_difference_in_changes_between_members_as_percent_of_their_mean_size": null}}}]}